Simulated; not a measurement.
{"formula": "TaNb2Ru5", "space_group": "Pbam", "property": "orbital make-up of the electronic states", "method": {"name": "r²SCAN, with Löwdin's projections of the states", "program": "our DFT code", "known_error": "In our tests on 61 crystals, our DFT code and VASP agreed within 0.05 eV on a centre and 1 point on a share nine times in ten, but another choice of orbitals often changes a share by 10 to 60% of itself, and typically moves a centre by 0.1 eV, or by 0.3 for an early metal's d and 0.7 for a metal's p."}, "notes": ["Our DFT code projects the states on free atoms' orbitals, made orthogonal by Löwdin's method, and our own script averages over energy, so counts and shares are approximate.", "A shell's centre is the mean energy of the middle 80% of its filled states, over all its element's atoms, and its marks are the means around their 10% and 90% points. Its count includes its share of the bonds, so a formally empty shell has one too.", "Energies are from the Fermi level, and states are counted down to −12 eV, or −17 for Ta 5d and Nb 4d. A shell may have gaps between its marks, so its centre is a mean and needn't be a level. Weight in a distant band can pull a mark far out, and the centre too.", "Densities of states are of both spins, and are converged to about 5%, except beside narrow peaks and in dips. Those at the Fermi level are averaged over about 0.1 eV, so beside a steep edge they take in its tail.", "The rest of the states lies in shells that aren't named, such as most elements' outer s, or in no orbital, as between the atoms. Most metals' empty p shells aren't projected on, so their neighbours' counts and shares take in part of that weight.", "These states are calculated without spin–orbit coupling, which would split Ta 5d."], "values": {"filled_shells": {"Ta 5d": {"electrons_per_atom": 3.7, "centre_eV": -3.37, "lower_mark_eV": -5.1, "upper_mark_eV": -1.2}, "Nb 4d": {"electrons_per_atom": 4.0, "centre_eV": -3.19, "lower_mark_eV": -5.1, "upper_mark_eV": -0.9}, "Ru 4d": {"electrons_per_atom": 7.3, "centre_eV": -2.89, "lower_mark_eV": -4.9, "upper_mark_eV": -0.9}}, "states_at_the_fermi_level_per_eV_per_atom": 0.36, "mean_states_per_eV_per_atom_in_ranges_from_the_fermi_level": {"−1.5 to 0 eV": 0.87, "−0.3 to 0 eV": 0.45, "0 to 0.3 eV": 0.48, "0 to 1.5 eV": 0.81}, "shares_at_the_fermi_level_percent": {"Ru 4d": 66, "Nb 4d": 15, "Ta 5d": 6, "the rest": 13}, "states_at_the_fermi_level_per_eV_per_atom_of_its_element": {"Ta 5d": 0.17, "Nb 4d": 0.22, "Ru 4d": 0.38}}, "structure": {"cell": {"a": 5.408, "b": 10.487, "c": 4.3}, "sites": [["Ta", "2a", 0, 0, 0], ["Nb", "4h", 0.1502, 0.3569, 0.5], ["Ru", "2c", 0, 0.5, 0], ["Ru", "4g", 0.127, 0.7636, 0], ["Ru", "4h", 0.1751, 0.1081, 0.5]], "relaxed_in": "r²SCAN", "starting_structure": "a guess, made by putting other elements into another crystal's structure, and relaxing or resizing it with learned potentials"}, "ground_state": {"method": "r²SCAN", "program": "our DFT code", "energy_above_hull_meV_per_atom": 0, "magnetic_order": "none"}, "notes_on_the_results": {"notes": ["Within 1.5 eV of the Fermi level the density of states, per eV and atom and averaged over about 0.1 eV, is highest (1.51) at +1.35 eV. Within 1.5 eV of the Fermi level it is lowest (0.36) at the Fermi level."]}, "run_times": {"this_property": ["Our DFT code, r²SCAN single point with density of states (16 atoms, 224 k-points, 1,260-point k-mesh for the density of states): 60 s on 16 vCPUs (AMD EPYC)."]}}